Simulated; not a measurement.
{"formula": "Ti4MnGa3", "space_group": "Pmm2", "property": "magnetic ground state among collinear orders", "method": {"name": "r²SCAN", "program": "dft", "known_error": "On metals of V to Ni other than oxides and halides in our tests, it told rightly whether a magnet has a net moment or is an antiferromagnet in 82 of 96, made strong magnets' net moments 14% too large on average, and gave moments to 13 of 22 that have no magnetic order. Its competing phases and elements may have used any of our builds. Put on one zero, their energies agreed within 0.13 meV per atom in nine of ten, but about one magnetic run in fifty ended in another state."}, "notes": ["The moments are spins alone, and a site's is that within a sphere whose radius is about 0.4 of its atom's shortest bond.", "A label such as Ti1 counts that element's sites, in the structure's order.", "Moments that are too large can reverse the polarisation's sign, as they do in iron.", "In our tests r²SCAN made most magnetic metals' net moments too large, a few by over half. A weak moment can be several times too large, and even a large one may not be real."], "caution": "Some of these results are doubtful; see the notes after them.", "values": {"magnetic_order": "ferrimagnetic", "kind_of_order_is_decided_in_this_method": true, "net_moment_μB_per_formula_unit": 1.75, "magnetisation_T": 0.16, "site_moments_μB": {"Ti1": -0.4, "Ti2": 0.15, "Ti3": -0.06, "Ti4": -0.76, "Mn": 3.14}, "spin_polarisation_at_fermi_level_percent": -16, "list_of_orders": [{"order": "parallel spins on Mn with Ti4 opposed", "energy_meV_per_magnetic_atom": 0}, {"order": "spins opposed in none of the Mn–Mn pairs at 3.10 Å and all at 10.10 Å", "energy_meV_per_magnetic_atom": 6.5}, {"order": "spins opposed in all of the Mn–Mn pairs at 3.10 Å and all at 10.10 Å", "energy_meV_per_magnetic_atom": 25}, {"order": "spins opposed in all of the Mn–Mn pairs at 3.10 Å and half at 10.10 Å", "energy_meV_per_magnetic_atom": 26}]}, "structure": {"cell": {"a": 3.098, "b": 4.058, "c": 10.099}, "sites": [["Ti", "1a", 0, 0, 0], ["Ti", "1b", 0, 0.5, 0.3276], ["Ti", "1c", 0.5, 0, 0.5083], ["Ti", "1d", 0.5, 0.5, 0.8182], ["Mn", "1a", 0, 0, 0.7429], ["Ga", "1b", 0, 0.5, 0.5898], ["Ga", "1c", 0.5, 0, 0.2428], ["Ga", "1d", 0.5, 0.5, 0.0875]], "relaxed_in": "r²SCAN", "starting_structure": "a guess, made by putting other elements into a known structure and scaling its cell"}, "ground_state": {"method": "r²SCAN", "program": "dft", "energy_above_hull_meV_per_atom": 114}, "notes_on_the_results": {"notes": ["By their coarse meshes of k-points, the list's energies can be several meV off.", "The polarisation is averaged over about 0.1 eV, and is negative since it favours the minority spin.", "The crystal's relaxation moved far from the starting structure.", "The crystal lies 114 meV per atom above another structure of this formula, one from our own calculations in space group I4/mcm.", "This is the lowest state found from 16 collinear starts. The list's distances and energies, per Mn, are from rougher runs with fewer k-points, on the structure relaxed from parallel spins. With the full k-points, and relaxed only where that promised a gain, the best other state whose large spins aren't parallel lies 5.3 meV per Mn higher. The list leaves out further states, from +29 up."]}}